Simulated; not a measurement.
{"formula": "Ba3Y2WO9", "space_group": "P-3m1", "property": "effective masses", "method": {"name": "r²SCAN without spin–orbit coupling or phonons, as the bare bands' conductivity masses, averaged over each edge's carriers at 300 K", "program": "The DFT code and BoltzTraP2 26.3.1", "known_error": "In our tests against HSE06 with spin–orbit coupling, r²SCAN's mean masses were 8% off for the electrons of 12 semiconductors and 13% off for the holes of nine, which were mostly too light."}, "notes": ["A carrier's mass is the harmonic mean over directions.", "The distance to the next band is the least at one k-point, among the states within 0.1 eV of the edge.", "Spin–orbit coupling on its heavy atoms can change the masses markedly.", "The remaining notes are on the crystal's structure and ground state.", "The gap in r²SCAN is typically 20 to 30% too narrow, by our tests."], "structure": {"cell": {"a": 6.041, "c": 7.373}, "sites": [["Ba", "1a", 0, 0, 0], ["Ba", "2d", "1/3", "2/3", 0.3137], ["Y", "2d", "1/3", "2/3", 0.8285], ["W", "1b", 0, 0, 0.5], ["O", "3e", 0.5, 0, 0], ["O", "6i", 0.1511, 0.8489, 0.6496]], "relaxed_in": "r²SCAN", "starting_structure": "a guess, made by putting other elements into another crystal's structure, and relaxing or resizing it with learned potentials"}, "values": {"electron_mass_mₑ": 1.2, "electron_masses_by_direction_mₑ": {"in the ab plane": 1.0, "along c": 1.6}, "electron_density_of_states_mass_mₑ": 1.8, "effective_density_of_conduction_states_at_300_K_per_cm3": 6.2e+19, "conduction_bottom_at": "Γ", "distance_to_the_next_conduction_band_eV": 0.1, "hole_mass_mₑ": 2.1, "hole_masses_by_direction_mₑ": {"in the ab plane": 1.5, "along c": 8.3}, "hole_density_of_states_mass_mₑ": 2.4, "effective_density_of_valence_states_at_300_K_per_cm3": 9.2e+19, "valence_top_at": "A", "distance_to_the_next_valence_band_eV": 0.03}, "ground_state": {"method": "r²SCAN", "program": "dft", "energy_above_hull_meV_per_atom": 0, "magnetic_order": "none"}, "run_times": {"this_property": ["r²SCAN single point with band energies (15 atoms, 36 k-points, bands at 38 k-points): 10 s on 4 vCPUs (AMD EPYC).", "r²SCAN single point with band energies, 4 runs (15 atoms, 36 k-points): from 13 s (bands at 225 k-points) to 23 s (bands at 320 k-points) on 16 vCPUs (AMD EPYC), summing to 79 s.", "BoltzTraP2, band interpolation and Boltzmann transport (15 atoms, 7 bands, 486 irreducible k-points): 4 s on 4 vCPUs (AMD EPYC).", "Together these used 22 vCPU-minutes."]}}